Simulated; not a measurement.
{"formula": "Mg2Ni3In2", "space_group": "R3m", "property": "orbital make-up of the electronic states", "method": {"name": "r²SCAN, with Löwdin's projections of the states", "program": "our DFT code", "known_error": "In our tests on 61 crystals, our DFT code and VASP agreed within 0.05 eV on a centre and 1 point on a share nine times in ten, but another choice of orbitals often changes a share by 10 to 60% of itself, and typically moves a centre by 0.1 eV, or by 0.3 for an early metal's d and 0.7 for a metal's p."}, "notes": ["Our DFT code projects the states on free atoms' orbitals, made orthogonal by Löwdin's method, and our own script averages over energy, so counts and shares are approximate.", "A shell's centre is the mean energy of the middle 80% of its filled states, over all its element's atoms, and its marks are the means around their 10% and 90% points. Its count includes its share of the bonds, so a formally empty shell has one too.", "Energies are from the Fermi level, and states are counted down to −12 eV, or −17 for In 5s and In 5p. A shell may have gaps between its marks, so its centre is a mean and needn't be a level. Weight in a distant band can pull a mark far out, and the centre too.", "Densities of states are of both spins, and are converged to about 5%, except beside narrow peaks and in dips. Those at the Fermi level are averaged over about 0.1 eV, so beside a steep edge they take in its tail.", "The rest of the states lies in shells that aren't named, such as most elements' outer s, or in no orbital, as between the atoms. Most metals' empty p shells aren't projected on, so their neighbours' counts and shares take in part of that weight.", "These states are calculated without spin–orbit coupling, which would split In 5p."], "caution": "The crystal's structure or ground state is in some doubt; see the notes after the results.", "structure": {"cell": {"a": 4.319, "c": 20.865}, "sites": [["Mg", "3a", 0, 0, 0], ["Mg", "3a", 0, 0, 0.4899], ["Ni", "3a", 0, 0, 0.1269], ["Ni", "3a", 0, 0, 0.6146], ["Ni", "3a", 0, 0, 0.8713], ["In", "3a", 0, 0, 0.2503], ["In", "3a", 0, 0, 0.7431]], "relaxed_in": "r²SCAN", "starting_structure": "a guess, made by putting other elements into another crystal's structure, and relaxing or resizing it with learned potentials"}, "values": {"filled_shells": {"Ni 3d": {"electrons_per_atom": 9.0, "centre_eV": -1.57, "lower_mark_eV": -2.6, "upper_mark_eV": -0.8}, "In 5s": {"electrons_per_atom": 1.4, "centre_eV": -6.01, "lower_mark_eV": -8.1, "upper_mark_eV": -2.6}, "In 5p": {"electrons_per_atom": 2.8, "centre_eV": -2.83, "lower_mark_eV": -5.7, "upper_mark_eV": -0.6}}, "states_at_the_fermi_level_per_eV_per_atom": 0.33, "mean_states_per_eV_per_atom_in_ranges_from_the_fermi_level": {"−1.5 to 0 eV": 1.52, "−0.3 to 0 eV": 0.45, "0 to 0.3 eV": 0.3, "0 to 1.5 eV": 0.33}, "shares_at_the_fermi_level_percent": {"Ni 3d": 47, "In 5p": 33, "In 5s": 4, "the rest": 15}, "states_at_the_fermi_level_per_eV_per_atom_of_its_element": {"Ni 3d": 0.37, "In 5s": 0.051, "In 5p": 0.39}}, "ground_state": {"method": "r²SCAN", "program": "our DFT code", "energy_above_hull_meV_per_atom": 4, "magnetic_order": "none"}, "notes_on_the_results": {"notes": ["Within 1.5 eV of the Fermi level the density of states, per eV and atom and averaged over about 0.1 eV, is highest (3.49) at −1.25 eV. It stays above half of that from −1.73 to −0.98 eV, which reaches beyond those 1.5 eV. Within 1.5 eV of the Fermi level it is lowest (0.29) at +0.15 eV.", "The remaining notes are on the crystal's structure and ground state.", "Learned potentials relaxed some other structures of this formula and put them higher, and DFT didn't calculate them, so one may still be lower."]}, "run_times": {"this_property": ["Our DFT code, r²SCAN single point with density of states (7 atoms, 10×10×10 k-mesh, 18×18×18 k-mesh for the density of states): 44 s on 16 vCPUs (AMD EPYC)."]}}